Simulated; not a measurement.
{"series": "Wet etching by NH₂O⁻, with 3 further water molecules: Si–GeH₃, with OH or GeH₃ on the centre", "what_changes": "the number of GeH₃ groups on the centre", "about": "These values are gathered from the members' own records, and the series may have further members that aren't given here. A pair of members is compared in the methods that have both. The methods disagree on it if two put it in opposite orders, each by more than any stated margin, and it's otherwise too close to tell if one is within that margin. Signs are counted likewise. A percentage is null where the mean size is within the margin. Agreement between methods doesn't show that they're right.", "quantities": [{"quantity": "the free-energy barrier at 25 °C, in kJ/mol, as the largest rise from the separate reactants, their complex or an intermediate", "methods_and_checks": ["Each cluster is a free molecule, whose name gives the bond that breaks after a dash, or as atoms 1 and 2 of its SMILES, and one step's rate isn't a film's etch rate. The functionals' values are def2-TZVPD single points by PySCF 2.15.1, in SMD water unless another continuum is named, on B3LYP-D4's structures, which a learned potential proposed, and with B3LYP-D4's vibrations. Any CCSD(T) is Psi4 1.11's DLPNO, with MP2's correction to the basis limit and ωB97M-V's solvation. The separate reactants are the cluster alone, and the etchant with its waters, each at 1 mol/L but for water, which is pure. Every method's barrier is along the path whose top is the lowest found by ωB97M-V, though it may start from a minimum beside that path, and every method's highest free energy is on that same path, which needn't be the lowest by the other methods. These calculations missed their check against measurements. ωB97M-V's barriers are 13 kJ/mol (17%) off on average for molecules in water, and order 49 of 53 clearly different pairs rightly, but its differences are about as far off as the measured ones are large. Against films' etch rates it's 27 kJ/mol (30%) off for Si, Ge and their compounds, and 44 (54%) too low for metals' oxides. It orders only 24 of 35 clear pairs of films rightly, and wrongly makes nitride faster than silica in dilute HF, and Ge slower than Si in H₂O₂."], "members": [{"member": "Si(OH)₃–GeH₃", "note": "Associative.", "ωB97M-V": 41.6, "PBE0-D3(BJ)": 47.3, "r²SCAN-D4": 43.0, "LC-ωPBE-D3(BJ)": 45.8, "ωB97M-V in C-PCM": 45.9}, {"member": "Si(GeH₃)(OH)₂–GeH₃", "note": "Associative.", "ωB97M-V": 38.1, "PBE0-D3(BJ)": 44.7, "r²SCAN-D4": 41.0, "LC-ωPBE-D3(BJ)": 39.3, "ωB97M-V in C-PCM": 45.6}, {"member": "Si(GeH₃)₂(OH)–GeH₃", "note": "Associative. Its record lists a doubt.", "ωB97M-V": 40.0, "PBE0-D3(BJ)": 45.4, "r²SCAN-D4": 40.1, "LC-ωPBE-D3(BJ)": 44.5, "ωB97M-V in C-PCM": 38.3}, {"member": "Si(GeH₃)₃–GeH₃", "note": "Associative.", "ωB97M-V": 78.8, "PBE0-D3(BJ)": 88.7, "r²SCAN-D4": 76.7, "LC-ωPBE-D3(BJ)": 96.4, "ωB97M-V in C-PCM": 71.1}], "agreement": {"margin": 4.0, "all methods": {"on_each_member's_sign": {"agree": 4, "disagree": 0}, "on_each_pair's_order": {"agree": 3, "disagree": 1, "too_close_to_tell": 2}}, "PBE0-D3(BJ) against ωB97M-V": {"on_each_member's_sign": {"agree": 4, "disagree": 0}, "on_each_pair's_order": {"agree": 3, "disagree": 0, "too_close_to_tell": 3}, "mean_difference": 6.9, "mean_absolute_difference_as_percent_of_the_mean_size": 13.9, "mean_absolute_difference_in_changes_between_members_as_percent_of_their_mean_size": 11.6}, "r²SCAN-D4 against ωB97M-V": {"on_each_member's_sign": {"agree": 4, "disagree": 0}, "on_each_pair's_order": {"agree": 3, "disagree": 0, "too_close_to_tell": 3}, "mean_difference": 0.575, "mean_absolute_difference_as_percent_of_the_mean_size": 3.3, "mean_absolute_difference_in_changes_between_members_as_percent_of_their_mean_size": 13.2}, "LC-ωPBE-D3(BJ) against ωB97M-V": {"on_each_member's_sign": {"agree": 4, "disagree": 0}, "on_each_pair's_order": {"agree": 3, "disagree": 0, "too_close_to_tell": 3}, "mean_difference": 6.88, "mean_absolute_difference_as_percent_of_the_mean_size": 13.9, "mean_absolute_difference_in_changes_between_members_as_percent_of_their_mean_size": 40.0}, "ωB97M-V in C-PCM against ωB97M-V": {"on_each_member's_sign": {"agree": 4, "disagree": 0}, "on_each_pair's_order": {"agree": 3, "disagree": 0, "too_close_to_tell": 3}, "mean_difference": 0.6, "mean_absolute_difference_as_percent_of_the_mean_size": 10.7, "mean_absolute_difference_in_changes_between_members_as_percent_of_their_mean_size": 41.7}}}, {"quantity": "the path's highest free energy above the separate reactants at 25 °C, in kJ/mol", "methods_and_checks": ["Each cluster is a free molecule, whose name gives the bond that breaks after a dash, or as atoms 1 and 2 of its SMILES, and one step's rate isn't a film's etch rate. The functionals' values are def2-TZVPD single points by PySCF 2.15.1, in SMD water unless another continuum is named, on B3LYP-D4's structures, which a learned potential proposed, and with B3LYP-D4's vibrations. Any CCSD(T) is Psi4 1.11's DLPNO, with MP2's correction to the basis limit and ωB97M-V's solvation. The separate reactants are the cluster alone, and the etchant with its waters, each at 1 mol/L but for water, which is pure. Every method's barrier is along the path whose top is the lowest found by ωB97M-V, though it may start from a minimum beside that path, and every method's highest free energy is on that same path, which needn't be the lowest by the other methods. These calculations missed their check against measurements. ωB97M-V's barriers are 13 kJ/mol (17%) off on average for molecules in water, and order 49 of 53 clearly different pairs rightly, but its differences are about as far off as the measured ones are large. Against films' etch rates it's 27 kJ/mol (30%) off for Si, Ge and their compounds, and 44 (54%) too low for metals' oxides. It orders only 24 of 35 clear pairs of films rightly, and wrongly makes nitride faster than silica in dilute HF, and Ge slower than Si in H₂O₂."], "members": [{"member": "Si(OH)₃–GeH₃", "ωB97M-V": 18.5, "PBE0-D3(BJ)": 19.5, "r²SCAN-D4": 14.3, "LC-ωPBE-D3(BJ)": 24.9, "ωB97M-V in C-PCM": 14.1}, {"member": "Si(GeH₃)(OH)₂–GeH₃", "ωB97M-V": 18.8, "PBE0-D3(BJ)": 21.1, "r²SCAN-D4": 15.2, "LC-ωPBE-D3(BJ)": 23.7, "ωB97M-V in C-PCM": 18.0}, {"member": "Si(GeH₃)₂(OH)–GeH₃", "ωB97M-V": 23.2, "PBE0-D3(BJ)": 26.1, "r²SCAN-D4": 19.8, "LC-ωPBE-D3(BJ)": 29.5, "ωB97M-V in C-PCM": 17.2}, {"member": "Si(GeH₃)₃–GeH₃", "ωB97M-V": 78.8, "PBE0-D3(BJ)": 88.7, "r²SCAN-D4": 76.7, "LC-ωPBE-D3(BJ)": 96.4, "ωB97M-V in C-PCM": 71.1}], "agreement": {"margin": 4.0, "all methods": {"on_each_member's_sign": {"agree": 4, "disagree": 0}, "on_each_pair's_order": {"agree": 3, "disagree": 0, "too_close_to_tell": 3}}, "PBE0-D3(BJ) against ωB97M-V": {"on_each_member's_sign": {"agree": 4, "disagree": 0}, "on_each_pair's_order": {"agree": 5, "disagree": 0, "too_close_to_tell": 1}, "mean_difference": 4.03, "mean_absolute_difference_as_percent_of_the_mean_size": 11.6, "mean_absolute_difference_in_changes_between_members_as_percent_of_their_mean_size": 14.7}, "r²SCAN-D4 against ωB97M-V": {"on_each_member's_sign": {"agree": 4, "disagree": 0}, "on_each_pair's_order": {"agree": 5, "disagree": 0, "too_close_to_tell": 1}, "mean_difference": -3.32, "mean_absolute_difference_as_percent_of_the_mean_size": 9.5, "mean_absolute_difference_in_changes_between_members_as_percent_of_their_mean_size": 3.5}, "LC-ωPBE-D3(BJ) against ωB97M-V": {"on_each_member's_sign": {"agree": 4, "disagree": 0}, "on_each_pair's_order": {"agree": 5, "disagree": 0, "too_close_to_tell": 1}, "mean_difference": 8.8, "mean_absolute_difference_as_percent_of_the_mean_size": 25.3, "mean_absolute_difference_in_changes_between_members_as_percent_of_their_mean_size": 20.6}, "ωB97M-V in C-PCM against ωB97M-V": {"on_each_member's_sign": {"agree": 4, "disagree": 0}, "on_each_pair's_order": {"agree": 3, "disagree": 0, "too_close_to_tell": 3}, "mean_difference": -4.73, "mean_absolute_difference_as_percent_of_the_mean_size": 13.6, "mean_absolute_difference_in_changes_between_members_as_percent_of_their_mean_size": 12.0}}}]}